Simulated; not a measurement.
{"title": "Ordered monolayers of R–COOH (R = benzyl) on bare Ni(111)", "method": "Plane-wave PAW DFT in VASP 6.6.1, at 0 K with no vibrations. rev-vdW-DF2 relaxed the structures, and r²SCAN+rVV10, optB88-vdW and BEEF-vdW are single points on those. The three vdW-DFs use VASP's recommended PAW datasets at 500 eV, and r²SCAN+rVV10 harder ones at 600 eV. The single points have real-space projectors, a dipole correction and on a metal a finer mesh of k-points than the relaxations. Smearing is Gaussian, of 0.15 eV on a metal and otherwise 0.03, and energies are extrapolated to none. At each density, rigid molecules with extended chains were packed from random starts, the learned potential PET-MAD-S with D3 relaxed and varied the best of those, and DFT relaxed the lowest few. The free molecule is the lowest of up to four conformers, with its chain extended. Where a layer seemed to lie too high it had a further start, which was built from a like layer with another tail or on a like face, or came from a longer search on the potential. Further searches started with a ring lying flat on the face, and at each density also with an upright molecule beside it. That one had to stay bound to the face. The face is a ferromagnet, with collinear spins.", "known_errors": "This kind of calculation missed our marks against measured monolayers, each of which was compared at its measured density, or else at the one with the lowest energy per molecule. For 33 layers the change of work function was off by 0.5 to 0.6 eV (69 to 87%, by the functional), mostly too negative, which is about as poor as guessing one value. Only 8 of those were measured from a clean face, and there rev-vdW-DF2 was off by 0.4 eV (56%). The tilts of 22 were off by 23° (109%), mostly too large. The thicknesses of 13 were off by 18%, and the densities of 18 by 19%, both mostly too small. The energies are unchecked. A second, harder search of 55 random layers found a packing over 0.1 eV lower for 3 of them, by up to 0.3 eV (16%). It moved their changes of work function, which depend strongly on the packing, by about 0.14 eV (12%) on average, and by up to 1.6 eV. Finer k-points moved 16 layers' energies by at most 0.02 eV (0.3% on average). The layer is a perfect crystal with at most three molecules in its cell, on a flat face. So small a cell can space the heads unevenly, which overstates a layer's crowding. A real layer has disordered chains, domains and pinholes, and may rebuild the face, as thiolates do on Cu, Ag and Au by binding adatoms. The search started from the stated form of the head, with acidic protons free to move, so another form may be lower. No barrier to forming the layer, or to its falling apart, was calculated. The energies leave out the entropy that a gas loses on binding, and any solvent, so they don't by themselves say which density forms. ", "face": {"name": "bare Ni(111)", "made": "The slab was cut from the bulk crystal, with 4 atomic layers. The lowest 2 are held at the bulk's places. It keeps the lattice constants of r²SCAN+rVV10, and was relaxed again in each layer's own cell."}, "molecule": {"formula": "C₈H₈O₂", "smiles": "OC(=O)Cc1ccccc1", "R": "benzyl"}, "equation": "R–COOH → RCOO* + ½ H₂", "notation": "* marks what is on the face, and a negative energy is downhill from the clean face and the gas. A tilt is from the face's normal, and the thickness runs from the clean face's highest atom to each molecule's highest, both other than H, and is averaged over the cell's molecules. The change of work function is that of the vacuum level over the face, against that under the slab. The change of moment is the whole cell's spin less the clean slab's, and is uncertain by about 0.2 μB, a third of a thiolate's.", "layers": [{"molecules_per_nm²": 4.81, "area_per_molecule_Å²": 20.8, "molecules_in_the_cell": 2, "k_points": "7×7, and 5×5 in r²SCAN+rVV10", "energy_of_the_equation_per_molecule_eV": {"rev-vdW-DF2": -1.21, "r²SCAN+rVV10": -1.58, "optB88-vdW": -1.5, "BEEF-vdW": -0.7}, "energy_per_area_in_rev-vdW-DF2_eV_per_nm²": -5.8, "change_of_work_function_eV": {"rev-vdW-DF2": -1.3, "r²SCAN+rVV10": -1.19, "optB88-vdW": -1.25, "BEEF-vdW": -1.1}, "change_of_moment_per_molecule_μB": {"rev-vdW-DF2": 0.1, "r²SCAN+rVV10": 0.2, "optB88-vdW": 0.1, "BEEF-vdW": 0.2}, "work_function_of_the_clean_slab_eV": {"rev-vdW-DF2": 5.36, "r²SCAN+rVV10": 5.0, "optB88-vdW": 5.39, "BEEF-vdW": 5.27}, "tilt_of_each_tail_degrees": [40, 39], "thickness_Å": 7.5, "each_molecule's_bonds_to_the_face_Å": ["O–Ni 1.94, O–Ni 1.96", "O–Ni 1.94, O–Ni 1.94"], "packings_relaxed_with_the_potential": 80, "DFT's_other_packings_above_it_eV_per_molecule": [0.0, 0.1]}, {"molecules_per_nm²": 3.85, "area_per_molecule_Å²": 26.0, "molecules_in_the_cell": 2, "k_points": "4×10, and 3×7 in r²SCAN+rVV10", "energy_of_the_equation_per_molecule_eV": {"rev-vdW-DF2": -1.33, "r²SCAN+rVV10": -1.71, "optB88-vdW": -1.6, "BEEF-vdW": -0.85}, "energy_per_area_in_rev-vdW-DF2_eV_per_nm²": -5.1, "change_of_work_function_eV": {"rev-vdW-DF2": -1.12, "r²SCAN+rVV10": -1.03, "optB88-vdW": -1.07, "BEEF-vdW": -0.94}, "change_of_moment_per_molecule_μB": {"rev-vdW-DF2": 0.1, "r²SCAN+rVV10": 0.1, "optB88-vdW": 0.1, "BEEF-vdW": 0.1}, "work_function_of_the_clean_slab_eV": {"rev-vdW-DF2": 5.37, "r²SCAN+rVV10": 5.04, "optB88-vdW": 5.39, "BEEF-vdW": 5.28}, "tilt_of_each_tail_degrees": [69, 61], "thickness_Å": 6.6, "each_molecule's_bonds_to_the_face_Å": ["O–Ni 1.91, O–Ni 1.97", "O–Ni 1.92, O–Ni 1.94"], "packings_relaxed_with_the_potential": 78, "DFT's_other_packings_above_it_eV_per_molecule": [0.05, 0.08, 0.19]}, {"molecules_per_nm²": 3.21, "area_per_molecule_Å²": 31.2, "molecules_in_the_cell": 2, "k_points": "5×6, and 4×4 in r²SCAN+rVV10", "energy_of_the_equation_per_molecule_eV": {"rev-vdW-DF2": -1.68, "r²SCAN+rVV10": -2.04, "optB88-vdW": -1.76, "BEEF-vdW": -0.72}, "energy_per_area_in_rev-vdW-DF2_eV_per_nm²": -5.4, "change_of_work_function_eV": {"rev-vdW-DF2": -0.76, "r²SCAN+rVV10": -0.6, "optB88-vdW": -0.68, "BEEF-vdW": -0.57}, "change_of_moment_per_molecule_μB": {"rev-vdW-DF2": -0.6, "r²SCAN+rVV10": -0.8, "optB88-vdW": -0.6, "BEEF-vdW": -0.5}, "work_function_of_the_clean_slab_eV": {"rev-vdW-DF2": 5.37, "r²SCAN+rVV10": 5.03, "optB88-vdW": 5.39, "BEEF-vdW": 5.28}, "tilt_of_each_tail_degrees": [101, 65], "thickness_Å": 4.9, "each_molecule's_bonds_to_the_face_Å": ["O–Ni 1.92, C–Ni 2.00, C–Ni 2.03, C–Ni 2.07, C–Ni 2.08, C–Ni 2.13, O–Ni 2.14, C–Ni 2.20, C–Ni 2.34", "O–Ni 1.96, O–Ni 1.99"], "packings_relaxed_with_the_potential": 73, "DFT's_other_packings_above_it_eV_per_molecule": [0.12], "doubts": ["Some of these results are doubtful; see the notes after them."], "notes_on_the_results": {"doubts": ["A ring has leant over, and binds the metal through its own carbons, so its values are unlike an upright layer's, which in BEEF-vdW is often the lower."]}}], "between_the_densities": {"molecules_per_nm²_with_the_lowest_energy_per_molecule": {"rev-vdW-DF2": 3.21, "r²SCAN+rVV10": 3.21, "optB88-vdW": 3.21, "BEEF-vdW": 3.85}, "one_density_is_within_0.05_eV_of_the_lowest_in_every_method": false, "energy_of_each_added_molecule_eV": {"from 3.21 to 3.85 per nm²": {"rev-vdW-DF2": 0.4, "r²SCAN+rVV10": -0.1, "optB88-vdW": -0.8, "BEEF-vdW": -1.5}, "from 3.85 to 4.81 per nm²": {"rev-vdW-DF2": -0.7, "r²SCAN+rVV10": -1.1, "optB88-vdW": -1.1, "BEEF-vdW": -0.1}}, "note": "An added molecule's energy is a small difference between two layers, which magnifies their errors several times."}, "structure_of_one_layer": {"molecules_per_nm²": 4.81, "cell_Å": [[-1.225, 6.366, 0.0], [-6.126, -2.122, 0.0], [0.0, 0.0, 36.0]], "atoms_Å": ["Ni -1.23 3.54 1.00 held", "Ni -6.13 0.71 3.00 held", "Ni -4.91 -0.01 5.00", "Ni -3.68 -0.70 6.93", "Ni -2.45 5.66 1.00 held", "Ni -1.23 4.95 3.00 held", "Ni -6.14 2.12 5.00", "Ni -4.88 1.41 6.93", "Ni -4.90 1.41 1.00 held", "Ni -3.68 0.71 3.00 held", "Ni -2.44 0.00 5.00", "Ni -2.47 5.68 7.12", "Ni -6.13 3.54 1.00 held", "Ni -4.90 2.83 3.00 held", "Ni -3.67 2.14 5.01", "Ni -2.46 1.42 6.97", "Ni -6.13 -0.71 1.00 held", "Ni -4.90 -1.41 3.00 held", "Ni -4.89 4.23 5.00", "Ni -3.70 3.51 7.12", "Ni -2.45 1.41 1.00 held", "Ni -1.23 0.71 3.00 held", "Ni -7.37 4.25 5.06", "Ni -6.12 3.53 6.97", "Ni -3.68 3.54 1.00 held", "Ni -2.45 2.83 3.00 held", "Ni -1.21 2.13 5.04", "Ni -6.09 -0.71 7.13", "Ni -3.68 -0.71 1.00 held", "Ni -3.68 4.95 3.00 held", "Ni -2.44 4.24 5.08", "Ni -1.21 3.53 7.12", "O -7.06 1.43 9.03", "C -6.28 0.60 9.61", "O -5.79 -0.45 9.05", "C -5.84 0.96 11.01", "C -5.99 -0.06 12.12", "C -6.14 -1.44 11.92", "C -6.25 -2.30 13.01", "C -6.22 -1.81 14.32", "C -6.06 -0.44 14.53", "C -5.94 0.43 13.44", "H -6.35 1.89 11.29", "H -4.77 1.23 10.91", "H -6.18 -1.84 10.90", "H -6.38 -3.37 12.85", "H -6.32 -2.49 15.16", "H -6.04 -0.03 15.54", "H -5.83 1.50 13.61", "O -2.93 5.74 9.00", "C -3.58 4.80 9.58", "O -3.93 3.70 9.04", "C -4.09 5.11 10.97", "C -3.83 4.15 12.10", "C -3.18 2.91 11.95", "C -2.96 2.10 13.07", "C -3.36 2.51 14.34", "C -4.00 3.74 14.49", "C -4.24 4.54 13.38", "H -5.19 5.20 10.84", "H -3.73 6.11 11.24", "H -2.84 2.59 10.96", "H -2.44 1.15 12.95", "H -3.16 1.87 15.21", "H -4.33 4.08 15.48", "H -4.75 5.50 13.50"]}, "run_times": ["rev-vdW-DF2 relaxation of a molecule in VASP, with the learned potential PET-MAD-S choosing the steps, 2 runs (18 atoms): 328 to 359 s each on 32 vCPUs (AMD EPYC).", "single points of a molecule in VASP, in rev-vdW-DF2, optB88-vdW, BEEF-vdW (18 atoms): 261 s on 32 vCPUs (Intel Xeon).", "single points of a molecule in VASP, in r²SCAN+rVV10 (18 atoms): 386 s on 32 vCPUs (AMD EPYC).", "rev-vdW-DF2 relaxation of a molecule in VASP, with the learned potential PET-MAD-S choosing the steps (2 atoms): 160 s on 8 vCPUs (AMD EPYC).", "single points of a molecule in VASP, in rev-vdW-DF2, optB88-vdW, BEEF-vdW (2 atoms): 206 s on 8 vCPUs (AMD EPYC).", "single points of a molecule in VASP, in r²SCAN+rVV10 (2 atoms): 183 s on 8 vCPUs (AMD EPYC).", "search over packings with the learned potential PET-MAD-S and D3, 5 runs (66 to 82 atoms): 448 to 1,012 s each on 32 vCPUs (AMD EPYC, Intel Xeon).", "rev-vdW-DF2 relaxation in VASP, with the learned potential PET-MAD-S choosing the steps, 10 runs (66 to 82 atoms): 3,840 to 33,032 s each on 32 vCPUs (AMD EPYC, Intel Xeon).", "rev-vdW-DF2 relaxation in VASP, with the learned potential PET-MAD-S choosing the steps, 14 runs (24 to 48 atoms): 1,140 to 9,130 s each on 16 vCPUs (AMD EPYC, Intel Xeon).", "single points in VASP, in rev-vdW-DF2, optB88-vdW, BEEF-vdW, with spin, 12 runs (32 to 82 atoms): 5,382 to 12,025 s each on 32 vCPUs (AMD EPYC, Intel Xeon).", "single points in VASP, in r²SCAN+rVV10, with spin, 6 runs (32 to 82 atoms): 11,633 to 30,127 s each on 32 vCPUs (AMD EPYC).", "search over packings with the learned potential PET-MAD-S and D3, 2 runs (41 atoms): 257 to 340 s each on 16 vCPUs (Intel Xeon)."]}